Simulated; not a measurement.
{"subject": "Diffusion of Ir's own atoms along the Σ9 (114)[1-10] symmetric tilt boundary of Ir (fcc)", "series": ["Solutes and the host's own atoms diffusing along the Σ9 (114)[1-10] symmetric tilt boundary of Ir (fcc), in which the moving element changes", "Diffusion of the host's own atoms along grain boundaries of Ir (fcc), in which the boundary changes", "Diffusion of the host's own atoms along the Σ9 (114)[1-10] symmetric tilt boundary of metals, in which the host changes"], "method": "Plane-wave PAW r²SCAN, at a cutoff of 570 eV, with no spin–orbit coupling, zero-point energy, tunnelling or entropy. The periodic cell has 200 sites and one defect, 10.9 Å from its images. Its size is fixed, as are the atoms at its second boundary, 11.6 Å away. The perfect crystal's cell has 108 sites, and meshes that are about as dense. A learned potential proposed the defect's forms and the hops between them, some of several atoms at once, within about 4.5 Å of the boundary. An optimiser of ours then relaxed on r²SCAN's forces the forms that might be lowest, and the forms and saddles of the lowest routes, aiming at 0.03 eV/Å, on 4 k-points and with a Gaussian smearing of 0.25 eV. Those runs had no spin. Each relaxed hop was traced from end to end, in steps that move no atom by more than about 1 Å, so a short one may have no points but its ends and its top. No frequencies were calculated. Each energy is a single point on 21 k-points, with a search for lower electronic states, extrapolated from a smearing of 0.15 eV. There the program solves a few k-points and interpolates to the rest, and the search's trials take a coarser mesh. The other methods are such single points on r²SCAN's deciding structures, on 21 k-points, scaled to their own volume of Ir: PBEsol (330 eV, lengths × 0.9959) and RPBE (330 eV, lengths × 1.011). Lengths, charges and moments are r²SCAN's. A route is a chain of hops that carries the defect on without end, at least partly along the named direction, and its migration barrier is its highest point over that defect's lowest form. An activation energy adds the cost of forming that defect, with the host's atoms taken from or given to the perfect crystal.", "known_errors": "In random cases without a gap, a second search, twice as hard and on another potential, changed the easiest direction's value by 0.03 eV on average (2% of the mean value), and by over 0.1 eV in 4 of 32, and the other direction's by 0.02 eV on average (1% of the mean value), and by over 0.1 eV in 3 of 32. In tests, mostly of metals' grain boundaries, a new search in a cell of about twice the area changed the easiest direction's value by 0.15 eV on average (8% of the mean value), and by over 0.1 eV in 7 of 12, and the other direction's by 0.13 eV on average (6% of the mean value), and by over 0.1 eV in 3 of 11. One ordered boundary or interface at 0 K isn't a real one, which is more disordered and has many routes.", "lab_check": "This sort missed its lab check, of activation energies in metals. Differences between guests in one metal were off by 0.41 eV, or 148% of their measured size. Differences between metals' self-diffusion were off by 0.50 eV, or 54% of their measured size. Most guests' measurements are of the triple product, which includes segregation, and were compared with the route's top over the guest in the perfect crystal. The median of three of our higher-energy boundaries stood for a polycrystal. Each was taken in its easiest direction, though a real polycrystal needs the harder ones too.", "clean_boundary": {"method": "r²SCAN", "crystal": "fcc", "sigma": 9, "disorientation_deg": 38.94, "energy_J_m2": 1.63, "excess_volume_A": 0.31, "work_of_separation_J_m2": 4.76, "roomiest_hole_radius_A": 2.07, "roomiest_hole_radius_in_the_bulk_A": 1.92, "repeat_in_coincidence_cells": 1, "found_by": "A search of 18,417 trials on interatomic potentials, ranked by the learned PET-MAD, varied the grains' slide, the boundary's number of atoms and its repeat, at the crystal's composition. r²SCAN relaxed the lowest candidates, and this is the lowest of those that ended soundly, or the simplest that ties with it. Another form lies within 3% of its energy."}, "in_the_perfect_crystal": [{"defect": "the Ir vacancy", "searched": {"PET-MAD": {"starts": 5, "forms": 1, "paths": 1}, "r²SCAN": {"forms": 1, "paths": 1}}, "forms": [{"form": "A", "emptiest_Ir_site_before_it_was_emptied": {"neighbours_A": {"Ir": [2.72, 2.72, 2.72, 2.72, 2.72, 2.72, 2.72, 2.72, 2.72, 2.72, 2.72, 2.72]}, "next_atom_beyond_those_A": 3.84, "Voronoi_volume_A3": 14.2}, "nearest_atom_to_that_site_now_A": 2.68, "over_the_lowest_form_eV": {"r²SCAN": 0.0}}], "formation_energy_eV": {"r²SCAN": 1.67, "PBEsol": 1.91, "RPBE": 1.58}, "main_hops": [{"hop": 1, "between_forms": ["A", "A"], "atoms_that_move_A": [["Ir", 2.64]], "Ir_at_the_top": {"neighbours_A": {"Ir": [2.49, 2.49, 2.49, 2.49, 2.9, 2.9, 2.9, 2.91]}, "next_atom_beyond_those_A": 3.6, "Voronoi_volume_A3": 17.7, "Bader_charge_e": 0.09}, "top_over_its_two_ends_eV": {"r²SCAN": [2.66, 2.66]}, "top_over_the_lowest_form_eV": {"r²SCAN": 2.66}}], "lowest_route_in_any_direction": {"hops_in_a_repeat": 1, "repeat_A": 2.72, "highest_hop": 1, "migration_barrier_eV": {"r²SCAN": 2.66, "PBEsol": 2.8, "RPBE": 2.49}}}, {"defect": "the Ir interstitial", "searched": {"PET-MAD": {"starts": 36, "forms": 2, "paths": 62}, "r²SCAN": {"forms": 2, "paths": 1}}, "forms": [{"form": "A", "Ir_atom_farthest_off_a_site": {"neighbours_A": {"Ir": [2.2, 2.39, 2.39, 2.4, 2.4, 2.76, 2.89, 2.91, 2.91, 2.93]}, "next_atom_beyond_those_A": 3.8, "Voronoi_volume_A3": 12.7, "from_the_nearest_Ir_site_A": 1.1, "Bader_charge_e": -0.03}, "host_atoms_well_off_their_sites": 2, "over_the_lowest_form_eV": {"r²SCAN": 0.0}}, {"form": "B", "Ir_atom_farthest_off_a_site": {"neighbours_A": {"Ir": [2.22, 2.22, 2.22, 2.22]}, "next_atom_beyond_those_A": 3.19, "Voronoi_volume_A3": 13.6, "from_the_nearest_Ir_site_A": 1.66, "Bader_charge_e": 0.2}, "host_atoms_well_off_their_sites": 1, "over_the_lowest_form_eV": {"r²SCAN": 1.78}}], "formation_energy_eV": {"r²SCAN": 9.38, "PBEsol": 9.79, "RPBE": 8.62}, "main_hops": [{"hop": 1, "between_forms": ["A", "A"], "atoms_that_move_A": [["Ir", 1.17], ["Ir", 0.82], ["Ir", 0.81]], "Ir_at_the_top": {"neighbours_A": {"Ir": [2.23, 2.32, 2.36, 2.36, 2.41, 2.56]}, "next_atom_beyond_those_A": 2.98, "Voronoi_volume_A3": 12.6, "Bader_charge_e": 0.02}, "top_over_its_two_ends_eV": {"r²SCAN": [0.09, 0.09]}, "top_over_the_lowest_form_eV": {"r²SCAN": 0.09}}], "lowest_route_in_any_direction": {"hops_in_a_repeat": 2, "repeat_A": 3.84, "highest_hop": 1, "migration_barrier_eV": {"r²SCAN": 0.09, "PBEsol": 0.12, "RPBE": 0.1}}}], "at_the_boundary": [{"defect": "the Ir vacancy", "searched": {"PET-MAD": {"starts": 51, "forms": 24, "paths": 116}, "r²SCAN": {"forms": 11, "paths": 6, "further_tops_looked_at": 4}}, "forms": [{"form": "A", "emptiest_Ir_site_before_it_was_emptied": {"height_A": 2.72, "neighbours_A": {"Ir": [2.61, 2.61, 2.64, 2.65, 2.65, 2.66, 2.66, 2.66, 2.72, 2.72, 2.84]}, "next_atom_beyond_those_A": 3.71, "Voronoi_volume_A3": 14.2}, "nearest_atom_to_that_site_now_A": 2.5, "over_the_lowest_form_eV": {"r²SCAN": 0.0}}, {"form": "B", "emptiest_Ir_site_before_it_was_emptied": {"height_A": 3.01, "neighbours_A": {"Ir": [2.56, 2.63, 2.63, 2.66, 2.66, 2.68, 2.68, 2.72, 2.72, 2.72, 2.82]}, "next_atom_beyond_those_A": 3.66, "Voronoi_volume_A3": 14.2}, "nearest_atom_to_that_site_now_A": 2.45, "over_the_lowest_form_eV": {"r²SCAN": 0.01}}, {"form": "C", "emptiest_Ir_site_before_it_was_emptied": {"height_A": 0.51, "neighbours_A": {"Ir": [2.61, 2.61, 2.61, 2.61, 2.69, 2.69, 2.72, 2.72, 2.87, 2.87, 2.93]}, "next_atom_beyond_those_A": 3.62, "Voronoi_volume_A3": 15.0}, "nearest_atom_to_that_site_now_A": 2.51, "over_the_lowest_form_eV": {"r²SCAN": 0.08}}, {"form": "D", "emptiest_Ir_site_before_it_was_emptied": {"height_A": 1.7, "neighbours_A": {"Ir": [2.61, 2.61, 2.66, 2.69, 2.69, 2.72, 2.72, 2.72, 2.72, 2.87, 2.87, 2.89]}, "next_atom_beyond_those_A": 3.67, "Voronoi_volume_A3": 14.3}, "nearest_atom_to_that_site_now_A": 2.49, "over_the_lowest_form_eV": {"r²SCAN": 0.14}}, {"form": "E", "emptiest_Ir_site_before_it_was_emptied": {"height_A": 1.62, "neighbours_A": {"Ir": [2.61, 2.61, 2.63, 2.63, 2.68, 2.68, 2.7, 2.72, 2.72, 2.77, 2.77]}, "next_atom_beyond_those_A": 3.67, "Voronoi_volume_A3": 14.3}, "nearest_atom_to_that_site_now_A": 2.52, "over_the_lowest_form_eV": {"r²SCAN": 0.19}}, {"form": "F", "emptiest_Ir_site_before_it_was_emptied": {"height_A": 2.2, "neighbours_A": {"Ir": [2.7, 2.7, 2.7, 2.72, 2.72, 2.74, 2.75, 2.75, 2.77, 2.77, 3.0]}, "next_atom_beyond_those_A": 3.62, "Voronoi_volume_A3": 15.8}, "nearest_atom_to_that_site_now_A": 2.69, "over_the_lowest_form_eV": {"r²SCAN": 0.28}}, {"form": "G", "emptiest_Ir_site_before_it_was_emptied": {"height_A": 4.51, "neighbours_A": {"Ir": [2.63, 2.69, 2.69, 2.69, 2.72, 2.72, 2.73, 2.73, 2.75, 2.75, 2.81, 2.81]}, "next_atom_beyond_those_A": 3.78, "Voronoi_volume_A3": 14.3}, "nearest_atom_to_that_site_now_A": 2.55, "over_the_lowest_form_eV": {"r²SCAN": 0.29}}, {"form": "H", "emptiest_Ir_site_before_it_was_emptied": {"height_A": 0.46, "neighbours_A": {"Ir": [2.56, 2.61, 2.61, 2.65, 2.72, 2.72, 2.72, 2.72, 2.77, 2.77, 2.93]}, "next_atom_beyond_those_A": 3.66, "Voronoi_volume_A3": 14.6}, "nearest_atom_to_that_site_now_A": 2.47, "over_the_lowest_form_eV": {"r²SCAN": 0.33}}, {"form": "I", "emptiest_Ir_site_before_it_was_emptied": {"height_A": 0.88, "neighbours_A": {"Ir": [2.67, 2.67, 2.7, 2.7, 2.71, 2.71, 2.72, 2.72, 2.74, 2.74]}, "next_atom_beyond_those_A": 3.39, "Voronoi_volume_A3": 15.4}, "nearest_atom_to_that_site_now_A": 2.53, "over_the_lowest_form_eV": {"r²SCAN": 0.56}}, {"form": "J", "emptiest_Ir_site_before_it_was_emptied": {"height_A": 1.81, "neighbours_A": {"Ir": [2.65, 2.69, 2.69, 2.72, 2.72, 2.74, 2.74, 2.74, 2.78, 2.78, 2.82]}, "next_atom_beyond_those_A": 3.8, "Voronoi_volume_A3": 15.2}, "nearest_atom_to_that_site_now_A": 2.43, "over_the_lowest_form_eV": {"r²SCAN": 0.63}}, {"form": "K", "emptiest_Ir_site_before_it_was_emptied": {"height_A": 0.78, "neighbours_A": {"Ir": [2.65, 2.67, 2.67, 2.69, 2.69, 2.72, 2.72, 2.83, 2.83, 2.84, 3.0]}, "next_atom_beyond_those_A": 3.8, "Voronoi_volume_A3": 15.6}, "nearest_atom_to_that_site_now_A": 2.64, "over_the_lowest_form_eV": {"r²SCAN": 0.76}}], "formation_energy_eV": {"r²SCAN": 1.19, "PBEsol": 1.37, "RPBE": 1.12}, "main_hops": [{"hop": 1, "between_forms": ["K", "C"], "atoms_that_move_A": [["Ir", 2.71]], "Ir_at_the_top": {"height_A": 0.19, "neighbours_A": {"Ir": [2.51, 2.58, 2.6, 2.7, 2.74, 2.75]}, "next_atom_beyond_those_A": 3.2, "Voronoi_volume_A3": 18.9, "Bader_charge_e": 0.05}, "top_over_its_two_ends_eV": {"r²SCAN": [0.28, 0.97]}, "top_over_the_lowest_form_eV": {"r²SCAN": 1.04}}, {"hop": 2, "between_forms": ["I", "J"], "atoms_that_move_A": [["Ir", 2.59]], "Ir_at_the_top": {"height_A": 1.17, "neighbours_A": {"Ir": [2.59, 2.59, 2.62, 2.62, 2.83, 2.83, 3.07, 3.08, 3.17, 3.17]}, "next_atom_beyond_those_A": 3.6, "Voronoi_volume_A3": 18.6, "Bader_charge_e": 0.02}, "top_over_its_two_ends_eV": {"r²SCAN": [1.37, 1.29]}, "top_over_the_lowest_form_eV": {"r²SCAN": 1.92}}, {"hop": 3, "between_forms": ["I", "F"], "atoms_that_move_A": [["Ir", 2.67]], "Ir_at_the_top": {"height_A": 1.42, "neighbours_A": {"Ir": [2.45, 2.5, 2.56, 2.62, 2.79, 3.02, 3.05]}, "next_atom_beyond_those_A": 3.28, "Voronoi_volume_A3": 19.3, "Bader_charge_e": 0.08}, "top_over_its_two_ends_eV": {"r²SCAN": [1.38, 1.65]}, "top_over_the_lowest_form_eV": {"r²SCAN": 1.93}}, {"hop": 4, "between_forms": ["H", "J"], "atoms_that_move_A": [["Ir", 2.39]], "Ir_at_the_top": {"height_A": 1.04, "neighbours_A": {"Ir": [2.43, 2.52, 2.52, 2.88, 2.88, 2.98, 2.98]}, "next_atom_beyond_those_A": 3.41, "Voronoi_volume_A3": 18.8, "Bader_charge_e": 0.06}, "top_over_its_two_ends_eV": {"r²SCAN": [1.61, 1.31]}, "top_over_the_lowest_form_eV": {"r²SCAN": 1.94}}, {"hop": 5, "between_forms": ["E", "H"], "atoms_that_move_A": [["Ir", 2.74]], "Ir_at_the_top": {"height_A": 0.77, "neighbours_A": {"Ir": [2.48, 2.49, 2.5, 2.58, 2.62, 2.83, 2.88]}, "next_atom_beyond_those_A": 3.15, "Voronoi_volume_A3": 17.4, "Bader_charge_e": -0.0}, "top_over_its_two_ends_eV": {"r²SCAN": [1.77, 1.63]}, "top_over_the_lowest_form_eV": {"r²SCAN": 1.96}}], "lowest_route_along_[1-10]": {"hops_in_a_repeat": 2, "repeat_A": {"[1-10]": 2.72, "[22-1]": 0.0}, "highest_hop": 1, "migration_barrier_eV": {"r²SCAN": 1.04, "PBEsol": 1.08, "RPBE": 0.96}}, "lowest_route_along_[22-1]": {"hops_in_a_repeat": 5, "repeat_A": {"[1-10]": 2.72, "[22-1]": 11.54}, "highest_hop": 5, "migration_barrier_eV": {"r²SCAN": 1.96, "PBEsol": 1.95, "RPBE": 1.76}}}, {"defect": "the Ir interstitial", "searched": {"PET-MAD": {"starts": 173, "forms": 27, "paths": 692}, "r²SCAN": {"forms": 9, "paths": 4, "further_tops_looked_at": 10}}, "forms": [{"form": "A", "Ir_atom_farthest_off_a_site": {"height_A": 1.36, "neighbours_A": {"Ir": [2.43, 2.43, 2.6, 2.6, 2.61, 2.62, 2.67, 2.67, 2.79]}, "next_atom_beyond_those_A": 3.77, "Voronoi_volume_A3": 14.2, "from_the_nearest_Ir_site_A": 1.48, "Bader_charge_e": -0.04}, "host_atoms_well_off_their_sites": 3, "over_the_lowest_form_eV": {"r²SCAN": 0.0}}, {"form": "B", "Ir_atom_farthest_off_a_site": {"height_A": 1.31, "neighbours_A": {"Ir": [2.44, 2.58, 2.59, 2.6, 2.62, 2.64, 2.67, 2.69, 2.74]}, "next_atom_beyond_those_A": 3.7, "Voronoi_volume_A3": 15.0, "from_the_nearest_Ir_site_A": 1.4, "Bader_charge_e": -0.02}, "host_atoms_well_off_their_sites": 4, "over_the_lowest_form_eV": {"r²SCAN": 0.2}}, {"form": "C", "Ir_atom_farthest_off_a_site": {"height_A": 2.21, "neighbours_A": {"Ir": [2.42, 2.42, 2.44, 2.62, 2.71, 2.71, 2.75]}, "next_atom_beyond_those_A": 3.32, "Voronoi_volume_A3": 15.7, "from_the_nearest_Ir_site_A": 1.4, "Bader_charge_e": 0.07}, "host_atoms_well_off_their_sites": 3, "over_the_lowest_form_eV": {"r²SCAN": 0.33}}, {"form": "D", "Ir_atom_farthest_off_a_site": {"height_A": 0.46, "neighbours_A": {"Ir": [2.38, 2.41, 2.42, 2.48, 2.48, 2.78, 2.8, 2.8]}, "next_atom_beyond_those_A": 3.36, "Voronoi_volume_A3": 14.1, "from_the_nearest_Ir_site_A": 1.82, "Bader_charge_e": -0.02}, "host_atoms_well_off_their_sites": 1, "over_the_lowest_form_eV": {"r²SCAN": 0.36}}, {"form": "E", "Ir_atom_farthest_off_a_site": {"height_A": 0.25, "neighbours_A": {"Ir": [2.45, 2.51, 2.53, 2.54, 2.59, 2.61, 2.61]}, "next_atom_beyond_those_A": 3.3, "Voronoi_volume_A3": 15.4, "from_the_nearest_Ir_site_A": 1.61, "Bader_charge_e": -0.02}, "host_atoms_well_off_their_sites": 7, "over_the_lowest_form_eV": {"r²SCAN": 0.38}}, {"form": "F", "Ir_atom_farthest_off_a_site": {"height_A": 0.83, "neighbours_A": {"Ir": [2.39, 2.4, 2.45, 2.51, 2.55, 2.67, 2.73, 2.78]}, "next_atom_beyond_those_A": 3.13, "Voronoi_volume_A3": 13.8, "from_the_nearest_Ir_site_A": 1.9, "Bader_charge_e": -0.03}, "host_atoms_well_off_their_sites": 1, "over_the_lowest_form_eV": {"r²SCAN": 0.66}}, {"form": "G", "Ir_atom_farthest_off_a_site": {"height_A": 1.04, "neighbours_A": {"Ir": [2.36, 2.37, 2.48, 2.56, 2.57, 2.66, 2.78, 2.79]}, "next_atom_beyond_those_A": 3.06, "Voronoi_volume_A3": 14.1, "from_the_nearest_Ir_site_A": 1.65, "Bader_charge_e": -0.03}, "host_atoms_well_off_their_sites": 3, "over_the_lowest_form_eV": {"r²SCAN": 0.8}}, {"form": "H", "Ir_atom_farthest_off_a_site": {"height_A": 0.38, "neighbours_A": {"Ir": [2.37, 2.41, 2.43, 2.54, 2.6, 2.8, 2.82, 2.84, 2.89, 2.96]}, "next_atom_beyond_those_A": 3.53, "Voronoi_volume_A3": 13.9, "from_the_nearest_Ir_site_A": 1.39, "Bader_charge_e": -0.04}, "host_atoms_well_off_their_sites": 2, "over_the_lowest_form_eV": {"r²SCAN": 1.24}}, {"form": "I", "Ir_atom_farthest_off_a_site": {"height_A": 2.72, "neighbours_A": {"Ir": [2.32, 2.34, 2.39, 2.58, 2.59, 2.62]}, "next_atom_beyond_those_A": 3.01, "Voronoi_volume_A3": 14.3, "from_the_nearest_Ir_site_A": 1.49, "Bader_charge_e": 0.04}, "host_atoms_well_off_their_sites": 3, "over_the_lowest_form_eV": {"r²SCAN": 2.92}}], "formation_energy_eV": {"r²SCAN": 2.31, "PBEsol": 2.55, "RPBE": 2.14}, "main_hops": [{"hop": 1, "between_forms": ["A", "D"], "atoms_that_move_A": [["Ir", 1.12], ["Ir", 0.99], ["Ir", 0.94]], "Ir_at_the_top": {"height_A": 1.28, "neighbours_A": {"Ir": [2.35, 2.41, 2.47, 2.55, 2.68, 2.72, 2.74, 2.84]}, "next_atom_beyond_those_A": 3.2, "Voronoi_volume_A3": 14.6, "Bader_charge_e": 0.02}, "top_over_its_two_ends_eV": {"r²SCAN": [0.57, 0.22]}, "top_over_the_lowest_form_eV": {"r²SCAN": 0.57}}, {"hop": 2, "between_forms": ["H", "D"], "atoms_that_move_A": [["Ir", 1.75], ["Ir", 1.08]], "Ir_at_the_top": {"height_A": 0.83, "neighbours_A": {"Ir": [2.34, 2.36, 2.37, 2.52, 2.72, 2.75, 2.78]}, "next_atom_beyond_those_A": 3.32, "Voronoi_volume_A3": 15.0, "Bader_charge_e": 0.03}, "top": "Its higher end, as no barrier was found between the two.", "top_over_its_two_ends_eV": {"r²SCAN": [0.0, 0.88]}, "top_over_the_lowest_form_eV": {"r²SCAN": 1.24}}, {"hop": 3, "between_forms": ["D", "I"], "atoms_that_move_A": [["Ir", 1.75], ["Ir", 1.34], ["Ir", 1.3], ["Ir", 0.82]], "Ir_at_the_top": {"height_A": 0.76, "neighbours_A": {"Ir": [2.33, 2.5, 2.51, 2.52, 2.52, 2.55, 2.64, 2.72]}, "next_atom_beyond_those_A": 3.35, "Voronoi_volume_A3": 13.9, "Bader_charge_e": 0.01}, "top_over_its_two_ends_eV": {"r²SCAN": [2.81, 0.24]}, "top_over_the_lowest_form_eV": {"r²SCAN": 3.16}}, {"hop": 4, "between_forms": ["H", "I"], "atoms_that_move_A": [["Ir", 1.95], ["Ir", 1.69], ["Ir", 1.46], ["Ir", 1.05], ["Ir", 0.91], ["Ir", 0.86]], "Ir_at_the_top": {"height_A": 2.19, "neighbours_A": {"Ir": [2.27, 2.36, 2.41, 2.51, 2.52]}, "next_atom_beyond_those_A": 2.79, "Voronoi_volume_A3": 14.1, "Bader_charge_e": -0.01}, "top_over_its_two_ends_eV": {"r²SCAN": [1.95, 0.27]}, "top_over_the_lowest_form_eV": {"r²SCAN": 3.19}}], "lowest_route_along_[1-10]": {"hops_in_a_repeat": 2, "repeat_A": {"[1-10]": 5.44, "[22-1]": 0.0}, "highest_hop": 1, "migration_barrier_eV": {"r²SCAN": 0.57, "PBEsol": 0.48, "RPBE": 0.5}}, "lowest_route_along_[22-1]": {"hops_in_a_repeat": 3, "repeat_A": {"[1-10]": 0.0, "[22-1]": 11.54}, "highest_hop": 4, "migration_barrier_eV": {"r²SCAN": 3.19, "PBEsol": 3.22, "RPBE": 2.9}}}], "result": {"in the perfect crystal": {"carried_in_r²SCAN_by": "the Ir vacancy", "activation_energy_eV": {"r²SCAN": 4.33, "PBEsol": 4.71, "RPBE": 4.07}}, "along [1-10]": {"carried_in_r²SCAN_by": "the Ir vacancy", "activation_energy_eV": {"r²SCAN": 2.23, "PBEsol": 2.45, "RPBE": 2.08}}, "along [22-1]": {"carried_in_r²SCAN_by": "the Ir vacancy", "activation_energy_eV": {"r²SCAN": 3.15, "PBEsol": 3.32, "RPBE": 2.88}}, "easiest_direction_less_the_perfect_crystal_eV": {"r²SCAN": -2.1, "PBEsol": -2.25, "RPBE": -1.99}, "agreement": "The methods agree on the sign. In r²SCAN, PBEsol and RPBE the activation energy is lower along the boundary. They span 0.26 eV, or 12% of the largest.", "log10_rates": {"about": "The common logarithm of (kT/h) exp(−E/kT), per second, with that activation energy as E. The prefactor is assumed, and entropies and correlation are left out, so it may be off by a few powers of ten.", "at_100_C": {"easiest direction": {"r²SCAN": -17.2, "PBEsol": -20.2, "RPBE": -15.2, "spread": 5.0}, "perfect crystal": {"r²SCAN": -45.6, "PBEsol": -50.7, "RPBE": -42.1, "spread": 8.6}}, "at_400_C": {"easiest direction": {"r²SCAN": -3.5, "PBEsol": -5.2, "RPBE": -2.4, "spread": 2.8}, "perfect crystal": {"r²SCAN": -19.3, "PBEsol": -22.1, "RPBE": -17.3, "spread": 4.8}}}}, "structures": {"of": "the Ir vacancy, at the boundary, relaxed in r²SCAN", "cell_A": [[10.8752, 0.0, 0.0], [5.4376, 11.5349, 0.0], [0.0, 0.0, 23.2829]], "boundary_at_z_A": 11.64, "symbols": "Ir Ir Ir Ir Ir Ir Ir Ir Ir Ir Ir Ir Ir Ir Ir Ir Ir Ir Ir Ir Ir Ir Ir Ir Ir Ir Ir Ir Ir Ir Ir Ir Ir Ir Ir Ir Ir Ir Ir Ir Ir Ir Ir Ir Ir Ir Ir Ir Ir Ir Ir Ir Ir Ir Ir Ir Ir Ir Ir Ir Ir Ir Ir Ir Ir Ir Ir Ir Ir Ir Ir Ir Ir Ir Ir Ir Ir Ir Ir Ir Ir Ir Ir Ir Ir Ir Ir Ir Ir Ir Ir Ir Ir Ir Ir Ir Ir Ir Ir Ir Ir Ir Ir Ir Ir Ir Ir Ir Ir Ir Ir Ir Ir Ir Ir Ir Ir Ir Ir Ir Ir Ir Ir Ir Ir Ir Ir Ir Ir Ir Ir Ir Ir Ir Ir Ir Ir Ir Ir Ir Ir Ir Ir Ir Ir Ir Ir Ir Ir Ir Ir Ir Ir Ir Ir Ir Ir Ir Ir Ir Ir Ir Ir Ir Ir Ir Ir Ir Ir Ir Ir Ir Ir Ir Ir Ir Ir Ir Ir Ir Ir Ir Ir Ir Ir Ir Ir Ir Ir Ir Ir Ir Ir Ir Ir Ir Ir Ir Ir", "lowest_form_A": [[2.04, 9.46, 0.51], [0.68, 4.57, 0.57], [0.68, 0.23, 0.78], [0.68, 7.23, 1.7], [2.04, 2.5, 1.78], [2.04, 4.4, 21.48], [0.68, 8.8, 21.66], [2.04, 1.82, 22.41], [2.04, 6.69, 22.83], [4.76, 9.46, 0.51], [3.4, 4.57, 0.57], [3.4, 0.23, 0.78], [3.4, 7.23, 1.7], [4.76, 2.5, 1.78], [4.76, 4.4, 21.48], [3.4, 8.8, 21.66], [4.76, 1.82, 22.41], [4.76, 6.69, 22.83], [7.48, 9.46, 0.51], [6.12, 4.57, 0.57], [6.12, 0.23, 0.78], [6.12, 7.23, 1.7], [7.48, 2.5, 1.78], [7.48, 4.4, 21.48], [6.12, 8.8, 21.66], [7.48, 1.82, 22.41], [7.48, 6.69, 22.83], [10.2, 9.46, 0.51], [8.84, 4.57, 0.57], [8.84, 0.23, 0.78], [8.84, 7.23, 1.7], [10.2, 2.5, 1.78], [10.2, 4.4, 21.48], [8.84, 8.8, 21.66], [10.2, 1.82, 22.41], [10.2, 6.69, 22.83], [0.68, 9.69, 2.73], [2.04, 5.18, 2.89], [0.68, 0.72, 3.39], [2.04, 7.76, 3.96], [0.68, 3.27, 4.19], [2.04, 10.37, 4.9], [0.68, 5.84, 5.21], [2.04, 1.36, 5.63], [0.68, 8.44, 6.22], [2.04, 3.89, 6.47], [0.68, 10.97, 7.15], [2.04, 6.51, 7.5], [0.68, 1.95, 7.92], [2.04, 9.04, 8.53], [0.68, 4.57, 8.65], [2.04, 0.09, 9.44], [0.68, 7.12, 9.84], [2.04, 2.72, 10.06], [0.68, 9.7, 10.78], [0.69, 4.84, 11.2], [0.72, 2.09, 12.26], [2.04, 6.98, 12.2], [2.04, 11.31, 12.42], [2.04, 4.23, 13.38], [0.68, 9.04, 13.44], [0.69, 6.34, 14.52], [2.04, 10.82, 15.02], [0.7, 3.74, 15.59], [2.04, 8.26, 15.82], [0.7, 1.18, 16.47], [2.04, 5.69, 16.83], [0.68, 10.17, 17.26], [2.04, 3.08, 17.83], [0.68, 7.64, 18.1], [2.04, 0.56, 18.76], [0.68, 5.01, 19.12], [2.04, 9.58, 19.54], [0.68, 2.49, 20.15], [2.04, 6.96, 20.27], [0.67, 11.44, 21.05], [3.4, 9.69, 2.73], [4.76, 5.18, 2.89], [3.4, 0.72, 3.39], [4.76, 7.76, 3.96], [3.4, 3.27, 4.19], [4.76, 10.37, 4.9], [3.4, 5.84, 5.21], [4.76, 1.36, 5.63], [3.4, 8.44, 6.22], [4.76, 3.89, 6.47], [3.4, 10.97, 7.15], [4.76, 6.51, 7.5], [3.4, 1.95, 7.92], [4.76, 9.04, 8.53], [3.4, 4.57, 8.65], [4.76, 0.08, 9.45], [3.4, 7.12, 9.84], [4.73, 2.71, 10.07], [3.4, 9.7, 10.78], [3.39, 4.84, 11.2], [3.36, 2.09, 12.26], [4.75, 6.97, 12.22], [4.78, 11.32, 12.43], [4.74, 4.29, 13.36], [3.4, 9.04, 13.45], [4.77, 1.86, 14.38], [3.39, 6.34, 14.52], [4.77, 10.84, 15.02], [3.38, 3.74, 15.59], [4.76, 8.27, 15.82], [3.37, 1.18, 16.47], [4.75, 5.69, 16.84], [3.4, 10.17, 17.26], [4.75, 3.09, 17.85], [3.4, 7.64, 18.1], [4.74, 0.57, 18.76], [3.4, 5.01, 19.12], [4.76, 9.58, 19.54], [3.4, 2.49, 20.15], [4.76, 6.96, 20.28], [3.41, 11.44, 21.05], [6.12, 9.69, 2.72], [7.48, 5.18, 2.88], [6.12, 0.72, 3.39], [7.48, 7.76, 3.97], [6.12, 3.27, 4.19], [7.48, 10.37, 4.9], [6.12, 5.84, 5.21], [7.48, 1.36, 5.64], [6.12, 8.43, 6.22], [7.48, 3.89, 6.47], [6.12, 10.96, 7.14], [7.48, 6.5, 7.5], [6.11, 1.95, 7.93], [7.48, 9.03, 8.53], [6.11, 4.56, 8.66], [7.48, 0.09, 9.46], [6.12, 7.12, 9.84], [7.48, 2.72, 10.04], [6.12, 9.71, 10.77], [6.11, 4.84, 11.2], [6.11, 2.07, 12.16], [7.48, 6.96, 12.22], [7.48, 11.34, 12.44], [7.48, 4.3, 13.35], [6.12, 9.05, 13.41], [7.48, 1.84, 14.37], [6.11, 6.35, 14.53], [7.48, 10.85, 15.01], [6.12, 3.77, 15.61], [7.48, 8.29, 15.8], [6.11, 1.16, 16.54], [7.48, 5.72, 16.83], [6.13, 10.18, 17.25], [7.48, 3.1, 17.85], [6.11, 7.63, 18.09], [7.48, 0.57, 18.78], [6.12, 5.02, 19.13], [7.48, 9.58, 19.54], [6.12, 2.5, 20.16], [7.48, 6.96, 20.27], [6.12, 11.44, 21.08], [8.84, 9.69, 2.73], [10.2, 5.18, 2.89], [8.83, 0.72, 3.39], [10.2, 7.76, 3.96], [8.84, 3.27, 4.19], [10.2, 10.37, 4.9], [8.84, 5.84, 5.21], [10.2, 1.36, 5.63], [8.84, 8.43, 6.22], [10.2, 3.89, 6.47], [8.84, 10.96, 7.14], [10.2, 6.51, 7.5], [8.84, 1.95, 7.93], [10.19, 9.04, 8.53], [8.85, 4.56, 8.66], [10.2, 0.08, 9.45], [8.84, 7.12, 9.84], [10.22, 2.71, 10.07], [8.83, 9.7, 10.77], [8.84, 4.84, 11.2], [8.84, 2.07, 12.16], [10.2, 6.97, 12.22], [10.18, 11.32, 12.43], [10.21, 4.29, 13.36], [8.84, 9.05, 13.41], [10.18, 1.86, 14.38], [8.84, 6.35, 14.53], [10.18, 10.84, 15.02], [8.84, 3.77, 15.61], [10.2, 8.27, 15.82], [8.84, 1.16, 16.54], [10.2, 5.69, 16.84], [8.83, 10.18, 17.25], [10.2, 3.1, 17.85], [8.85, 7.63, 18.09], [10.21, 0.57, 18.76], [8.84, 5.02, 19.13], [10.19, 9.58, 19.54], [8.84, 2.5, 20.16], [10.2, 6.96, 20.28], [8.84, 11.44, 21.08]], "top_of_the_easiest_route_A": [[2.04, 9.46, 0.51], [0.68, 4.57, 0.57], [0.68, 0.23, 0.78], [0.68, 7.23, 1.7], [2.04, 2.5, 1.78], [2.04, 4.4, 21.48], [0.68, 8.8, 21.66], [2.04, 1.82, 22.41], [2.04, 6.69, 22.83], [4.76, 9.46, 0.51], [3.4, 4.57, 0.57], [3.4, 0.23, 0.78], [3.4, 7.23, 1.7], [4.76, 2.5, 1.78], [4.76, 4.4, 21.48], [3.4, 8.8, 21.66], [4.76, 1.82, 22.41], [4.76, 6.69, 22.83], [7.48, 9.46, 0.51], [6.12, 4.57, 0.57], [6.12, 0.23, 0.78], [6.12, 7.23, 1.7], [7.48, 2.5, 1.78], [7.48, 4.4, 21.48], [6.12, 8.8, 21.66], [7.48, 1.82, 22.41], [7.48, 6.69, 22.83], [10.2, 9.46, 0.51], [8.84, 4.57, 0.57], [8.84, 0.23, 0.78], [8.84, 7.23, 1.7], [10.2, 2.5, 1.78], [10.2, 4.4, 21.48], [8.84, 8.8, 21.66], [10.2, 1.82, 22.41], [10.2, 6.69, 22.83], [0.68, 9.69, 2.73], [2.04, 5.18, 2.89], [0.68, 0.72, 3.39], [2.04, 7.76, 3.97], [0.68, 3.27, 4.19], [2.04, 10.37, 4.9], [0.68, 5.84, 5.21], [2.05, 1.36, 5.64], [0.68, 8.43, 6.22], [2.04, 3.89, 6.47], [0.69, 10.96, 7.15], [2.05, 6.51, 7.51], [0.68, 1.94, 7.91], [2.04, 9.04, 8.54], [0.68, 4.57, 8.64], [2.04, 0.08, 9.46], [0.68, 7.13, 9.85], [2.04, 2.73, 10.02], [0.7, 9.75, 10.84], [0.68, 4.86, 11.19], [0.68, 2.1, 12.15], [2.04, 7.02, 12.2], [2.04, 4.31, 13.35], [0.67, 9.0, 13.49], [2.03, 1.85, 14.37], [0.69, 6.36, 14.53], [2.03, 10.84, 14.98], [0.68, 3.77, 15.6], [2.05, 8.28, 15.79], [0.67, 1.16, 16.53], [2.05, 5.69, 16.84], [0.68, 10.17, 17.25], [2.04, 3.1, 17.85], [0.68, 7.64, 18.09], [2.05, 0.57, 18.75], [0.68, 5.02, 19.13], [2.04, 9.57, 19.54], [0.68, 2.49, 20.15], [2.04, 6.95, 20.28], [0.68, 11.44, 21.07], [3.4, 9.69, 2.73], [4.76, 5.18, 2.88], [3.4, 0.71, 3.39], [4.76, 7.76, 3.97], [3.4, 3.27, 4.19], [4.77, 10.37, 4.88], [3.4, 5.83, 5.21], [4.76, 1.36, 5.64], [3.4, 8.44, 6.22], [4.76, 3.89, 6.47], [3.41, 10.96, 7.14], [4.76, 6.51, 7.5], [3.41, 1.94, 7.93], [4.76, 9.04, 8.53], [3.41, 4.56, 8.65], [4.76, 0.1, 9.5], [3.4, 7.12, 9.84], [4.76, 2.74, 10.1], [3.38, 9.68, 10.8], [3.4, 4.85, 11.2], [3.35, 2.1, 12.15], [4.76, 6.98, 12.2], [4.69, 11.34, 12.4], [4.77, 4.31, 13.32], [3.4, 9.07, 13.44], [4.79, 1.83, 14.26], [3.4, 6.35, 14.52], [4.74, 10.83, 15.0], [3.41, 3.76, 15.58], [4.76, 8.28, 15.82], [3.41, 1.17, 16.5], [4.76, 5.69, 16.83], [3.39, 10.18, 17.25], [4.76, 3.1, 17.84], [3.4, 7.64, 18.1], [4.76, 0.57, 18.77], [3.4, 5.02, 19.12], [4.75, 9.58, 19.53], [3.4, 2.49, 20.16], [4.76, 6.96, 20.28], [3.4, 11.44, 21.07], [6.12, 9.69, 2.72], [7.48, 5.19, 2.89], [6.12, 0.72, 3.39], [7.48, 7.76, 3.97], [6.12, 3.27, 4.19], [7.48, 10.38, 4.9], [6.12, 5.83, 5.21], [7.47, 1.36, 5.63], [6.11, 8.44, 6.22], [7.47, 3.88, 6.47], [6.12, 10.97, 7.15], [7.48, 6.51, 7.5], [6.1, 1.95, 7.94], [7.47, 9.04, 8.53], [6.13, 4.55, 8.66], [7.49, 0.06, 9.4], [6.12, 7.12, 9.83], [7.43, 2.7, 10.13], [6.1, 9.69, 10.78], [6.12, 4.85, 11.2], [6.87, 0.68, 11.83], [7.48, 7.0, 12.2], [7.42, 11.33, 12.39], [7.47, 4.33, 13.33], [6.1, 9.03, 13.45], [7.42, 1.82, 14.26], [6.11, 6.36, 14.52], [7.46, 10.83, 15.02], [6.12, 3.74, 15.56], [7.47, 8.27, 15.82], [6.12, 1.17, 16.5], [7.47, 5.69, 16.84], [6.12, 10.17, 17.26], [7.47, 3.1, 17.84], [6.12, 7.64, 18.1], [7.47, 0.56, 18.76], [6.12, 5.02, 19.12], [7.48, 9.58, 19.54], [6.12, 2.49, 20.15], [7.47, 6.96, 20.28], [6.12, 11.44, 21.06], [8.84, 9.69, 2.72], [10.2, 5.18, 2.89], [8.83, 0.72, 3.39], [10.2, 7.76, 3.97], [8.84, 3.27, 4.19], [10.2, 10.37, 4.89], [8.84, 5.84, 5.21], [10.19, 1.36, 5.64], [8.84, 8.44, 6.23], [10.19, 3.89, 6.47], [8.85, 10.97, 7.16], [10.2, 6.51, 7.5], [8.82, 1.95, 7.92], [10.2, 9.05, 8.54], [8.82, 4.56, 8.65], [10.19, 0.08, 9.47], [8.84, 7.12, 9.83], [10.21, 2.74, 10.01], [8.81, 9.67, 10.79], [8.83, 4.85, 11.19], [8.91, 2.25, 12.18], [10.19, 6.95, 12.21], [10.09, 11.26, 12.49], [10.21, 4.33, 13.36], [8.83, 9.03, 13.46], [10.19, 1.84, 14.36], [8.84, 6.36, 14.53], [10.2, 10.82, 15.03], [8.83, 3.76, 15.59], [10.19, 8.26, 15.82], [8.81, 1.17, 16.49], [10.19, 5.69, 16.84], [8.84, 10.18, 17.26], [10.19, 3.1, 17.85], [8.83, 7.64, 18.1], [10.18, 0.57, 18.76], [8.83, 5.02, 19.13], [10.2, 9.58, 19.53], [8.83, 2.49, 20.15], [10.2, 6.96, 20.28], [8.84, 11.44, 21.07]]}, "run_times": ["search for forms and paths on the learned potential PET-MAD, 2 runs (199 to 201 atoms): 1,255 to 18,049 s each on 16 vCPUs (AMD EPYC, Intel Xeon).", "r²SCAN relaxations of forms, paths and saddles in the DFT code, 30 runs (199 to 201 atoms): 451 to 11,037 s each on 16 vCPUs (AMD EPYC, Intel Xeon).", "search for forms and paths on the learned potential PET-MAD, 13 runs (107 to 201 atoms): 2 to 1,252 s each on 8 vCPUs (AMD EPYC, Intel Xeon).", "r²SCAN single point, with a search for lower electronic states, in the DFT code, 22 runs (107 to 200 atoms): 40 to 86 s each on one H200.", "PBEsol stresses of the perfect crystal, for its lattice, in the DFT code (1 atoms): 5 s on 16 vCPUs (AMD EPYC).", "PBEsol single point, with a search for lower electronic states, in the DFT code, 6 runs (199 to 200 atoms): 28 to 31 s each on one H200.", "RPBE stresses of the perfect crystal, for its lattice, in the DFT code (1 atoms): 5 s on 16 vCPUs (AMD EPYC).", "RPBE single point, with a search for lower electronic states, in the DFT code, 6 runs (199 to 200 atoms): 29 to 43 s each on one H200.", "r²SCAN single point, with a search for lower electronic states, in the DFT code, 12 runs (201 atoms): 938 to 3,543 s each on 32 vCPUs (AMD EPYC, AMD EPYC 9755, Intel Xeon).", "PBEsol single point, with a search for lower electronic states, in the DFT code, 4 runs (201 atoms): 649 to 1,032 s each on 16 vCPUs (Intel Xeon, Intel Xeon 6975P-C).", "RPBE single point, with a search for lower electronic states, in the DFT code, 4 runs (201 atoms): 717 to 2,201 s each on 16 vCPUs (Intel Xeon).", "r²SCAN relaxations of forms, paths and saddles in the DFT code, 5 runs (107 to 109 atoms): 592 to 1,720 s each on 8 vCPUs (AMD EPYC).", "PBEsol single point, with a search for lower electronic states, in the DFT code, 5 runs (107 to 109 atoms): 218 to 242 s each on 8 vCPUs (AMD EPYC, Intel Xeon).", "RPBE single point, with a search for lower electronic states, in the DFT code, 5 runs (107 to 109 atoms): 185 to 425 s each on 8 vCPUs (AMD EPYC).", "r²SCAN single point, with a search for lower electronic states, in the DFT code (109 atoms): 43 s on one H100."]}